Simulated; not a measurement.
{"formula": "YMnGa", "space_group": "Pnma", "property": "orbital make-up of the electronic states", "method": {"name": "r²SCAN, with Löwdin's projections of the states", "program": "our DFT code", "known_error": "In our tests on 61 crystals, our DFT code and VASP agreed within 0.05 eV on a centre and 1 point on a share nine times in ten, but another choice of orbitals often changes a share by 10 to 60% of itself, and typically moves a centre by 0.1 eV, or by 0.3 for an early metal's d and 0.7 for a metal's p."}, "notes": ["Our DFT code projects the states on free atoms' orbitals, made orthogonal by Löwdin's method, and our own script averages over energy, so counts and shares are approximate.", "A shell's centre is the mean energy of the middle 80% of its filled states, over all its element's atoms, and its marks are the means around their 10% and 90% points. Its count includes its share of the bonds, so a formally empty shell has one too.", "Energies are from the Fermi level, and states are counted down to −12 eV, or −17 for Y 4d, Ga 4s and Ga 4p. A shell may have gaps between its marks, so its centre is a mean and needn't be a level. Weight in a distant band can pull a mark far out, and the centre too.", "Densities of states are of both spins, and are converged to about 5%, except beside narrow peaks and in dips. Those at the Fermi level are averaged over about 0.1 eV, so beside a steep edge they take in its tail.", "The rest of the states lies in shells that aren't named, such as most elements' outer s, or in no orbital, as between the atoms. Most metals' empty p shells aren't projected on, so their neighbours' counts and shares take in part of that weight.", "The d shell of Y is wide enough to take in part of the neighbours' states, so its weight in the filled states and at the Fermi level can be too high.", "The remaining notes are on the crystal's structure and ground state.", "A non-collinear magnetic order, of which none was calculated, may be lower.", "r²SCAN can give a metal moments that are too large, or that the real one lacks, and can choose the wrong order.", "r²SCAN's large moments on Mn made several metals' volumes over 5% too large in our tests."], "caution": "The crystal's structure or ground state is in some doubt; see the notes after the results.", "structure": {"cell": {"a": 7.133, "b": 4.392, "c": 7.859}, "sites": [["Y", "4c", 0.0069, 0.25, 0.1971], ["Mn", "4c", 0.1616, 0.25, 0.5697], ["Ga", "4c", 0.2818, 0.25, 0.8989]], "relaxed_in": "r²SCAN", "starting_structure": "a guess, made by putting other elements into another crystal's structure, and relaxing or resizing it with learned potentials"}, "values": {"filled_shells": {"Y 4d": {"electrons_per_atom": 2.1, "centre_eV": -2.01, "lower_mark_eV": -5.8, "upper_mark_eV": -0.4}, "Mn 3d": {"electrons_per_atom": 5.4, "centre_eV": -3.38, "lower_mark_eV": -4.1, "upper_mark_eV": -1.4}, "Ga 4s": {"electrons_per_atom": 1.2, "centre_eV": -6.59, "lower_mark_eV": -7.7, "upper_mark_eV": -3.2}, "Ga 4p": {"electrons_per_atom": 2.9, "centre_eV": -2.0, "lower_mark_eV": -4.2, "upper_mark_eV": -0.6}}, "states_at_the_fermi_level_per_eV_per_atom": 0.31, "mean_states_per_eV_per_atom_in_ranges_from_the_fermi_level": {"−1.5 to 0 eV": 0.72, "−0.3 to 0 eV": 0.39, "0 to 0.3 eV": 0.37, "0 to 1.5 eV": 0.91}, "shares_at_the_fermi_level_percent": {"Y 4d": 43, "Mn 3d": 28, "Ga 4p": 20, "Ga 4s": 1, "the rest": 9}, "states_at_the_fermi_level_per_eV_per_atom_of_its_element": {"Y 4d": 0.4, "Mn 3d": 0.26, "Ga 4s": 0.007, "Ga 4p": 0.18}}, "ground_state": {"method": "r²SCAN", "program": "our DFT code", "energy_above_hull_meV_per_atom": 8, "magnetic_order": "antiferromagnetic"}, "notes_on_the_results": {"notes": ["Within 1.5 eV of the Fermi level the density of states, per eV and atom and averaged over about 0.1 eV, is highest (1.38) at +1.05 eV. Within 1.5 eV of the Fermi level it is lowest (0.29) at +0.05 eV.", "The remaining notes are on the crystal's structure and ground state.", "The crystal lies 8 meV per atom above another structure of this formula, one from our own calculations in space group P-62m."]}, "run_times": {"this_property": ["Our DFT code, r²SCAN single point with density of states (12 atoms, 200 k-points, 1,215-point k-mesh for the density of states, spin-polarised): 2.1 min on 16 vCPUs (Intel Xeon)."]}}